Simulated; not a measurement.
{"material": "Pnma SrY₂O₄(001) on P-3m1 ThCu₂P₂(0001)", "family": "junctions of semiconductors and insulators", "design": {"substrate": "ThCu2P2", "film": "SrY2O4", "fit": 1}, "method": "One abrupt interface between two stoichiometric slabs in vacuum, at 0 K, with the film strained to the substrate. Indices are on the axes of each space group's standard setting. Each crystal was relaxed beforehand in r²SCAN+rVV10 in VASP. The learned potential PET-MAD ranked its faces and endings, and with D3 chose the arrangement, and but for magnetic metals and some other magnets set the film's thinning and inner displacements and each slab's far face, which DFT holds as they are. r²SCAN+rVV10 in our DFT code (PAW, 480 eV, dipole correction) relaxed up to 6 Å on each side of the interface, and the same atoms of each slab alone, for up to three pairs of endings. The values are those of the pair with the highest work of separation less the cost of its two cuts, which is the potential's less what the bare slabs gain in DFT. Band edges are those of the unstrained bulk crystals in HSE06, plus any spin–orbit shift from r²SCAN in VASP, lined up by the atoms' potentials in each slab's middle, and followed to the interface along any field there.", "check_against_measurements": {"summary": "The valence offsets were compared with published measurements on 103 pairs, whatever face was measured, and the conduction offsets on 40, many of them derived from measured gaps. They were 0.91 and 0.93 eV off (root mean square). Half of the valence offsets were within 0.38 eV, but 19 missed by over 1 eV, and the worst by 3.9 eV. Sorted afterwards, those with a face that is said to be made neutral by a partly filled plane, or with a warning of a field, did no better than predicting no change, and those with a gap of over 6 eV were about 1.2 eV off. The work and the dipole are unchecked. About a fifth of the library was added after this comparison: most of its magnets, ordered alloys and semimetals, every crystal of over 24 atoms, and those with Pr, Nd or a noble gas.", "properties": {"valence offset": {"bar": "missed, with a mean error in a change of 0.92 eV, against a bar of 0.35 and 1.76 for predicting no change", "least_change_taken_as_resolved": "0.95 eV"}, "conduction offset": {"bar": "missed, with a mean error in a change of 0.70 eV, against a bar of 0.35 and 1.42 for predicting no change", "least_change_taken_as_resolved": "0.95 eV"}}}, "warnings": ["Only those faces of SrY₂O₄ that have small cells were tried, so it may have one of lower energy.", "Nothing tests how far the two crystals would react in time, or whether this interface could be grown. Other faces, endings or oxygen contents can give very different values."], "substrate": {"formula": "ThCu2P2", "space_group": "P-3m1", "lattice_lengths_A": [3.998, 3.998, 6.475], "face": "(0001)", "cells_in_the_ending": 1, "outer_planes_before_relaxing": "Cu, P at 0.6 Å, Th at 2.4 Å", "on_the_relaxed_bare_face": "each element's outermost atom lies at a depth of 0.0 Å for Cu, 0.3 Å for P and 2.1 Å for Th", "hse06_gap_eV": 0.35, "r2scan_rvv10_gap_without_spin_orbit_coupling_eV": 0.2, "spin_orbit_coupling_included": true, "bare_ionisation_energy_eV": 4.84, "bare_electron_affinity_eV": 4.49}, "film": {"formula": "SrY2O4", "space_group": "Pnma", "lattice_lengths_A": [10.03, 3.404, 11.889], "face": "(001)", "cells_in_the_ending": 1, "outer_planes_before_relaxing": "O, O at 0.5 Å, Sr at 0.8 Å, Y₂ at 1.3 Å", "on_the_relaxed_bare_face": "each element's outermost atom lies at a depth of 0.0 Å for O, 0.8 Å for Sr and 0.9 Å for Y", "note": "The lattice lengths are the unstrained crystal's, and the bare levels the strained film's.", "hse06_gap_eV": 5.3, "r2scan_rvv10_gap_without_spin_orbit_coupling_eV": 4.25, "spin_orbit_coupling_included": true, "bare_ionisation_energy_eV": 6.34, "bare_electron_affinity_eV": 1.04}, "fit": "2 cells of SrY₂O₄(001) on 5 of ThCu₂P₂(0001), with [010] along [1-100], in 69.2 Å² and 212 atoms; the film is strained by +1.7% and −0.4% in the plane and −0.5% along its normal", "values": {"valence_offset_eV": -2.22, "conduction_offset_eV": 2.73, "work_of_separation_J_per_m2": 0.92, "shortest_distance_across_A": 2.02, "interface_dipole_eV": -0.72, "alignment": "straddling (type I), with the lower conduction edge in ThCu₂P₂ and the higher valence edge in ThCu₂P₂"}, "standard_errors": {}, "definitions": {"valence_offset_eV": "The film's valence edge less the substrate's.", "conduction_offset_eV": "The film's conduction edge less the substrate's.", "work_of_separation_J_per_m2": "The energy to part the interface into two relaxed slabs, with the film still strained.", "shortest_distance_across_A": "The shortest distance between an atom of the substrate and one of the film.", "interface_dipole_eV": "How far joining raises the film's levels against the substrate's, from where a common vacuum level puts them."}, "search": ["the learned potential PET-MAD, with D3's dispersion, relaxed 32 placings, and has a work of separation of 1.15 J/m² for this one", "ThCu₂P₂ ends, before relaxing and in one cell of its face, in Cu, P at 0.6 Å, Th at 2.4 Å", "SrY₂O₄ ends, before relaxing and in one cell of its face, in O, O at 0.5 Å, Sr at 0.8 Å, Y₂ at 1.3 Å"], "other_endings": [], "bonding": "shortest distance across 2.02 Å (O–Cu, the film's atom first); contacts within 1.17 times their covalent radii and 0.7 Å of both atoms' shortest: O–Cu 4.3 per nm² at 2.02–2.17 Å, Sr–Cu 2.9 per nm² at 3.04–3.72 Å, Sr–P 2.9 per nm² at 3.28–3.53 Å, Y–Cu 1.4 per nm² at 3.30 Å", "structure": {"cell_A": [[0.0, 6.924, 0.0], [-9.995, -3.462, 0.0], [0.0, 0.0, 61.44]], "symbols": "Cu P Th P Cu Cu P Th P Cu Cu P Th P Cu Cu P Th P Cu Cu P Th P Cu Cu P Th P Cu Cu P Th P Cu Cu P Th P Cu Cu P Th P Cu Cu P Th P Cu Cu P Th P Cu Cu P Th P Cu Cu P Th P Cu Cu P Th P Cu Cu P Th P Cu Cu P Th P Cu Cu P Th P Cu Cu P Th P Cu Cu P Th P Cu Cu P Th P Cu O O Sr Y Y O O O O Y Y Sr O O O O Sr Y Y O O O O Y Y Sr O O O O Sr Y Y O O O O Y Y Sr O O O O Sr Y Y O O O O Y Y Sr O O O O Sr Y Y O O O O Y Y Sr O O O O Sr Y Y O O O O Y Y Sr O O O O Sr Y Y O O O O Y Y Sr O O O O Sr Y Y O O O O Y Y Sr O O", "substrate_atoms": 100, "positions_from_the_learned_potential_A": [[-6.0, 1.15, 6.81], [-8.0, 2.31, 7.03], [-8.0, -0.0, 8.81], [-6.0, 1.15, 10.54], [-8.0, 2.31, 11.18], [-6.0, 1.15, 12.94], [-8.0, 2.31, 13.55], [-8.0, 0.0, 15.3], [-6.0, 1.15, 17.04], [-8.0, 2.31, 17.66], [-6.0, 1.15, 19.41], [-8.0, 2.31, 20.03], [-8.0, 0.0, 21.77], [-6.0, 1.15, 23.51], [-8.0, 2.31, 24.13], [-6.01, 1.49, 25.9], [-8.04, 2.59, 26.54], [-7.99, 0.23, 28.22], [-6.05, 1.48, 29.85], [-8.03, 2.57, 30.1], [-2.0, 1.15, 6.81], [-4.0, 2.31, 7.03], [-4.0, -0.0, 8.81], [-2.0, 1.15, 10.54], [-4.0, 2.31, 11.18], [-2.0, 1.15, 12.94], [-4.0, 2.31, 13.55], [-4.0, 0.0, 15.3], [-2.0, 1.15, 17.04], [-4.0, 2.31, 17.66], [-2.0, 1.15, 19.41], [-4.0, 2.31, 20.03], [-4.0, 0.0, 21.77], [-2.0, 1.15, 23.51], [-4.0, 2.31, 24.13], [-2.01, 1.46, 25.91], [-4.0, 2.63, 26.5], [-3.97, 0.34, 28.27], [-2.04, 1.42, 30.19], [-4.14, 2.71, 30.48], [-4.0, 4.61, 6.81], [-6.0, -1.15, 7.03], [-6.0, 3.46, 8.81], [-4.0, 4.62, 10.54], [-6.0, -1.15, 11.18], [-4.0, 4.62, 12.94], [-6.0, -1.15, 13.55], [-6.0, 3.46, 15.3], [-4.0, 4.62, 17.04], [-6.0, -1.15, 17.66], [-4.0, 4.62, 19.41], [-6.0, -1.15, 20.03], [-6.0, 3.46, 21.77], [-4.0, 4.62, 23.51], [-6.0, -1.15, 24.13], [-4.0, 4.96, 25.9], [-5.99, -0.82, 26.49], [-6.01, 3.8, 28.18], [-3.99, 4.93, 29.81], [-5.87, -0.81, 30.44], [-8.0, -2.31, 6.81], [-0.0, 2.31, 7.03], [-0.0, -0.0, 8.81], [-8.0, -2.31, 10.54], [0.0, 2.31, 11.18], [-8.0, -2.31, 12.94], [0.0, 2.31, 13.55], [0.0, 0.0, 15.3], [-8.0, -2.31, 17.04], [0.0, 2.31, 17.66], [-8.0, -2.31, 19.41], [0.0, 2.31, 20.03], [0.0, 0.0, 21.77], [-8.0, -2.31, 23.51], [0.0, 2.31, 24.13], [-8.02, -2.01, 25.91], [-0.02, 2.56, 26.53], [-0.07, 0.24, 28.3], [-7.96, -2.03, 30.11], [-9.99, -0.94, 30.32], [-0.0, 4.61, 6.81], [-2.0, 5.77, 7.03], [-2.0, 3.46, 8.81], [-0.0, 4.62, 10.54], [-2.0, 5.77, 11.18], [0.0, 4.62, 12.94], [-2.0, 5.77, 13.55], [-2.0, 3.46, 15.3], [0.0, 4.62, 17.04], [-2.0, 5.77, 17.66], [0.0, 4.62, 19.41], [-2.0, 5.77, 20.03], [-2.0, 3.46, 21.77], [0.0, 4.62, 23.51], [-2.0, 5.77, 24.13], [-0.02, 4.9, 25.92], [-2.01, 6.04, 26.54], [-2.01, 3.71, 28.29], [-9.98, 1.37, 30.14], [-2.03, 5.93, 30.59], [-0.36, 3.41, 54.63], [-7.24, -1.78, 54.03], [-2.55, -0.05, 53.87], [-6.08, -0.05, 53.5], [-9.43, -1.78, 53.72], [-4.39, 5.14, 53.41], [-1.52, 5.14, 52.39], [-8.84, -0.05, 52.03], [-5.78, -0.05, 51.36], [-0.81, -0.05, 50.95], [-4.24, 5.14, 50.98], [-7.63, -1.78, 50.6], [-2.97, -0.05, 50.19], [-0.17, 5.14, 49.74], [-5.17, -1.78, 48.94], [-7.92, -0.04, 48.46], [-2.56, 5.14, 48.15], [-9.24, -1.78, 47.7], [-5.8, -0.05, 47.71], [-0.78, -0.04, 47.31], [-3.77, -0.05, 46.6], [-6.32, -1.77, 46.17], [-9.31, -1.78, 45.46], [-4.29, 5.14, 45.06], [-0.85, -0.05, 45.07], [-7.53, -0.04, 44.62], [-2.17, 5.14, 44.31], [-4.92, -0.04, 43.83], [-9.92, -0.04, 43.02], [-7.16, -1.78, 42.55], [-2.53, -0.04, 42.24], [-5.84, -0.04, 41.79], [-9.29, -1.78, 41.79], [-4.31, 5.14, 41.4], [-1.32, 5.15, 40.69], [-8.76, -0.05, 40.26], [-5.78, -0.04, 39.55], [-0.8, -0.05, 39.15], [-4.24, 5.14, 39.16], [-7.55, -1.78, 38.71], [-2.92, -0.04, 38.4], [-0.17, 5.14, 37.92], [-5.26, -1.79, 37.21], [-7.97, -0.05, 36.67], [-2.57, 5.16, 36.34], [-9.22, -1.76, 35.87], [-5.83, -0.08, 35.96], [-0.74, -0.04, 35.46], [-3.87, -0.15, 34.9], [-6.45, -1.83, 34.45], [-9.32, -1.72, 33.48], [-4.3, 5.06, 33.29], [-0.85, 0.03, 33.28], [-7.56, -0.04, 32.89], [-2.16, 5.26, 32.69], [-5.27, -0.19, 32.27], [-0.36, -0.05, 54.63], [-7.24, 1.68, 54.03], [-2.55, 3.41, 53.87], [-6.08, 3.41, 53.5], [-9.43, 1.68, 53.72], [-4.39, 1.68, 53.41], [-1.52, 1.68, 52.39], [-8.84, 3.41, 52.03], [-5.78, 3.41, 51.36], [-0.81, 3.41, 50.95], [-4.24, 1.68, 50.98], [-7.63, 1.68, 50.6], [-2.97, 3.41, 50.19], [-0.17, 1.68, 49.74], [-5.17, 1.68, 48.94], [-7.92, 3.42, 48.46], [-2.56, 1.68, 48.15], [-9.24, 1.68, 47.7], [-5.8, 3.41, 47.71], [-0.78, 3.42, 47.31], [-3.77, 3.41, 46.6], [-6.32, 1.69, 46.17], [-9.31, 1.68, 45.46], [-4.29, 1.68, 45.06], [-0.85, 3.41, 45.07], [-7.53, 3.42, 44.62], [-2.17, 1.68, 44.31], [-4.92, 3.42, 43.83], [-9.92, 3.42, 43.02], [-7.16, 1.68, 42.55], [-2.53, 3.42, 42.24], [-5.84, 3.42, 41.79], [-9.29, 1.68, 41.79], [-4.31, 1.68, 41.4], [-1.32, 1.69, 40.69], [-8.76, 3.41, 40.26], [-5.78, 3.42, 39.55], [-0.8, 3.41, 39.15], [-4.24, 1.68, 39.16], [-7.55, 1.68, 38.71], [-2.92, 3.42, 38.4], [-0.17, 1.68, 37.92], [-5.23, 1.66, 37.18], [-7.96, 3.43, 36.68], [-2.55, 1.7, 36.18], [-9.23, 1.7, 35.87], [-5.81, 3.4, 35.98], [-0.75, 3.47, 35.46], [-3.85, 3.48, 34.92], [-6.38, 1.66, 34.45], [-9.28, 1.74, 33.56], [-4.36, 1.53, 33.32], [-0.97, 3.47, 33.29], [-7.38, 3.42, 32.92], [-2.19, 1.71, 33.41], [-5.02, 3.27, 32.23]], "relaxed_positions_A": [[-6.0, 1.15, 6.81], [-8.0, 2.31, 7.03], [-8.0, -0.0, 8.81], [-6.0, 1.15, 10.54], [-8.0, 2.31, 11.18], [-6.0, 1.15, 12.94], [-8.0, 2.31, 13.55], [-8.0, 0.0, 15.3], [-6.0, 1.15, 17.04], [-8.0, 2.31, 17.66], [-6.0, 1.15, 19.41], [-8.0, 2.31, 20.03], [-8.0, 0.0, 21.77], [-6.0, 1.15, 23.51], [-8.0, 2.31, 24.13], [-6.02, 1.44, 25.87], [-8.04, 2.56, 26.5], [-7.99, 0.21, 28.2], [-6.06, 1.44, 29.86], [-8.04, 2.53, 30.16], [-2.0, 1.15, 6.81], [-4.0, 2.31, 7.03], [-4.0, -0.0, 8.81], [-2.0, 1.15, 10.54], [-4.0, 2.31, 11.18], [-2.0, 1.15, 12.94], [-4.0, 2.31, 13.55], [-4.0, 0.0, 15.3], [-2.0, 1.15, 17.04], [-4.0, 2.31, 17.66], [-2.0, 1.15, 19.41], [-4.0, 2.31, 20.03], [-4.0, 0.0, 21.77], [-2.0, 1.15, 23.51], [-4.0, 2.31, 24.13], [-2.01, 1.41, 25.89], [-4.0, 2.58, 26.46], [-4.0, 0.3, 28.24], [-2.06, 1.38, 30.15], [-4.15, 2.69, 30.48], [-4.0, 4.61, 6.81], [-6.0, -1.15, 7.03], [-6.0, 3.46, 8.81], [-4.0, 4.62, 10.54], [-6.0, -1.15, 11.18], [-4.0, 4.62, 12.94], [-6.0, -1.15, 13.55], [-6.0, 3.46, 15.3], [-4.0, 4.62, 17.04], [-6.0, -1.15, 17.66], [-4.0, 4.62, 19.41], [-6.0, -1.15, 20.03], [-6.0, 3.46, 21.77], [-4.0, 4.62, 23.51], [-6.0, -1.15, 24.13], [-4.0, 4.9, 25.86], [-6.0, -0.87, 26.45], [-5.99, 3.76, 28.17], [-4.0, 4.9, 29.83], [-5.87, -0.83, 30.47], [-8.0, -2.31, 6.81], [-0.0, 2.31, 7.03], [-0.0, -0.0, 8.81], [-8.0, -2.31, 10.54], [0.0, 2.31, 11.18], [-8.0, -2.31, 12.94], [0.0, 2.31, 13.55], [0.0, 0.0, 15.3], [-8.0, -2.31, 17.04], [0.0, 2.31, 17.66], [-8.0, -2.31, 19.41], [0.0, 2.31, 20.03], [0.0, 0.0, 21.77], [-8.0, -2.31, 23.51], [0.0, 2.31, 24.13], [-8.03, -2.06, 25.89], [-0.03, 2.53, 26.51], [-0.07, 0.21, 28.29], [-7.96, -2.06, 30.1], [-10.0, -0.97, 30.34], [-0.0, 4.61, 6.81], [-2.0, 5.77, 7.03], [-2.0, 3.46, 8.81], [-0.0, 4.62, 10.54], [-2.0, 5.77, 11.18], [0.0, 4.62, 12.94], [-2.0, 5.77, 13.55], [-2.0, 3.46, 15.3], [0.0, 4.62, 17.04], [-2.0, 5.77, 17.66], [0.0, 4.62, 19.41], [-2.0, 5.77, 20.03], [-2.0, 3.46, 21.77], [0.0, 4.62, 23.51], [-2.0, 5.77, 24.13], [-0.02, 4.86, 25.9], [-2.01, 6.01, 26.5], [-2.04, 3.68, 28.26], [-10.0, 1.34, 30.09], [-2.05, 5.89, 30.63], [-0.33, 3.4, 54.68], [-7.21, -1.79, 54.07], [-2.52, -0.06, 53.92], [-6.05, -0.06, 53.54], [-9.4, -1.79, 53.76], [-4.37, 5.13, 53.45], [-1.49, 5.13, 52.43], [-8.81, -0.06, 52.08], [-5.75, -0.06, 51.41], [-0.78, -0.06, 50.99], [-4.21, 5.13, 51.03], [-7.61, -1.79, 50.64], [-2.95, -0.06, 50.23], [-0.14, 5.13, 49.79], [-5.14, -1.79, 48.98], [-7.89, -0.05, 48.51], [-2.53, 5.14, 48.2], [-9.21, -1.79, 47.75], [-5.77, -0.05, 47.75], [-0.75, -0.05, 47.36], [-3.74, -0.06, 46.65], [-6.29, -1.78, 46.21], [-9.28, -1.79, 45.5], [-4.26, 5.14, 45.11], [-0.82, -0.05, 45.12], [-7.5, -0.05, 44.67], [-2.14, 5.13, 44.35], [-4.89, -0.05, 43.88], [-9.89, -0.05, 43.07], [-7.14, -1.79, 42.6], [-2.51, -0.05, 42.29], [-5.82, -0.05, 41.83], [-9.26, -1.79, 41.84], [-4.28, 5.14, 41.45], [-1.29, 5.14, 40.73], [-8.74, -0.06, 40.3], [-5.75, -0.05, 39.59], [-0.77, -0.05, 39.2], [-4.22, 5.14, 39.2], [-7.52, -1.79, 38.75], [-2.9, -0.05, 38.44], [-0.14, 5.13, 37.97], [-5.23, -1.8, 37.24], [-7.94, -0.06, 36.69], [-2.55, 5.15, 36.4], [-9.21, -1.77, 35.92], [-5.8, -0.09, 35.99], [-0.72, -0.05, 35.5], [-3.84, -0.16, 34.93], [-6.4, -1.84, 34.48], [-9.3, -1.72, 33.54], [-4.28, 5.05, 33.32], [-0.83, 0.02, 33.33], [-7.53, -0.04, 32.96], [-2.13, 5.26, 32.7], [-5.25, -0.2, 32.3], [-0.33, -0.06, 54.68], [-7.21, 1.67, 54.07], [-2.52, 3.4, 53.92], [-6.05, 3.4, 53.54], [-9.4, 1.67, 53.76], [-4.37, 1.67, 53.45], [-1.49, 1.67, 52.43], [-8.81, 3.4, 52.08], [-5.75, 3.4, 51.41], [-0.78, 3.4, 50.99], [-4.21, 1.67, 51.03], [-7.61, 1.68, 50.64], [-2.95, 3.4, 50.23], [-0.14, 1.67, 49.79], [-5.14, 1.67, 48.98], [-7.89, 3.41, 48.51], [-2.53, 1.67, 48.2], [-9.21, 1.67, 47.75], [-5.77, 3.41, 47.75], [-0.75, 3.41, 47.36], [-3.74, 3.4, 46.65], [-6.29, 1.68, 46.21], [-9.28, 1.67, 45.5], [-4.26, 1.68, 45.11], [-0.82, 3.41, 45.12], [-7.5, 3.42, 44.67], [-2.14, 1.67, 44.35], [-4.89, 3.41, 43.88], [-9.89, 3.41, 43.07], [-7.14, 1.67, 42.6], [-2.51, 3.41, 42.29], [-5.82, 3.41, 41.83], [-9.26, 1.68, 41.84], [-4.28, 1.67, 41.45], [-1.29, 1.68, 40.73], [-8.74, 3.4, 40.3], [-5.75, 3.41, 39.59], [-0.77, 3.41, 39.2], [-4.22, 1.67, 39.2], [-7.52, 1.67, 38.75], [-2.9, 3.41, 38.44], [-0.14, 1.67, 37.97], [-5.19, 1.65, 37.2], [-7.93, 3.42, 36.7], [-2.54, 1.68, 36.25], [-9.2, 1.7, 35.92], [-5.77, 3.39, 36.01], [-0.74, 3.46, 35.51], [-3.81, 3.47, 34.95], [-6.35, 1.65, 34.49], [-9.27, 1.73, 33.6], [-4.32, 1.53, 33.36], [-0.95, 3.47, 33.35], [-7.36, 3.41, 32.98], [-2.16, 1.71, 33.39], [-5.0, 3.25, 32.26]], "largest_force_eV_per_A": 0.019}, "run_times": ["structure search with the learned potential PET-MAD and D3 (212 atoms): 637 s on 16 vCPUs (AMD EPYC).", "r²SCAN+rVV10 potentials and edges of a bulk crystal in our DFT code, 2 runs (5 to 28 atoms): 8 to 9 s each on 16 vCPUs (AMD EPYC).", "HSE06 band edges of a bulk crystal in our DFT code (5 atoms): 13 s on 16 vCPUs (Intel Xeon).", "HSE06 band edges of a bulk crystal in our DFT code (28 atoms): 7 s on 60 vCPUs (AMD EPYC).", "r²SCAN+rVV10 relaxation of a slab in our DFT code, 3 runs (100 to 212 atoms): 113 to 1,966 s each on 16 vCPUs (AMD EPYC).", "r²SCAN+rVV10 single point of a slab in our DFT code, 3 runs (100 to 212 atoms): 54 to 697 s each on 16 vCPUs (AMD EPYC, Intel Xeon)."]}